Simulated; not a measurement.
{"film": "amorphous In–Zn oxide (In:Zn = 1:3)", "defect": "an oxygen vacancy", "series": "Oxygen vacancies in amorphous In–Zn oxide (In:Zn = 1:3), from site to site", "method": "Plane-wave PAW DFT in our DFT code, at the one k-point (¼, ¼, ¼) and at the film's own fixed lattice. r²SCAN found the structures, with the middle of a smooth cutoff at 330 eV in the searches and then at 540 eV. HSE06, DD-PBE0 and HISS are single points at those structures, at 510 eV. DD-PBE0 has 1/ε∞ = 0.252 of exact exchange, by the film's calculated ε∞, and HISS is a double range-separated hybrid. An even number of electrons was relaxed without spin, and then tested for a lower magnetic state in r²SCAN, but in the hybrids only at saddles with a narrow gap. \"HSE06, relaxed\" is no single point, but has each structure converged again in HSE06. At each charge DFT relaxed starting structures about the site, and for a full shell that stayed there a learned potential proposed more. The lowest form at the site was taken, which needn't be the lowest in the cell. Where hops were searched, it then settled, step by step, into any lower minimum that it reaches with its electrons kept, either over less than 0.2 eV or, if that minimum is no hop away, by a way no higher than its lowest hop. Values are for the settled form unless they say otherwise. A vacancy lies at that O site of the perfect film which is left over when all O are matched to those by the least movement, so it can move while trapped electrons stay on some of the same metals. An ionised one often settles at another site, and its main level then includes that move. Annealing, which wasn't done, would let an ionised one find lower sites and the glass close up further about it, and so raise its levels. A hop moves an O or H by over 1.5 Å to another site, or changes what an H is bonded to. It keeps any trapped electrons at every minimum and saddle on its way, and in r²SCAN has a barrier back of at least 0.15 eV. Its barrier is r²SCAN's highest saddle over the start, with no zero-point energy or correction for images. Where it has several, those within 0.1 eV of that one were tested too, and some lower ones, as where its prefactor is large. Its rate adds the waiting time over any of them that lengthens the wait by a quarter or more in some method. An untested one may still be the slowest. A rate is along that one way, and counts no time in any minimum but the start. A hop's end may fall further. A single hop may be undone, so these aren't the activation energies of diffusion. Climbing-image nudged elastic bands (NEBs) ran towards the likeliest neighbouring minima. A saddle was sought at each hump, and any that converged was relaxed down both sides, until saddles, or NEBs with no hump, joined the two ends, or a few rounds had run. The lowest hops found are given, with each sort of end in turn. Rates are from harmonic transition-state theory with quantum modes and no thermal expansion, times Skodje and Truhlar's tunnelling factor for a parabolic barrier. A prefactor is one saddle's rate divided by exp(−barrier/kT), so it includes the zero-point energy, which the barrier leaves out. Every method's rate has r²SCAN's prefactor, in which any other mode within 15 cm⁻¹ of zero counts as 15. The modes are the whole cell's, at the lower cutoff. Structures and charges are r²SCAN's. In, Ga and Zn count as bonded to O within 2.65, 2.35 and 2.5 Å, and to H within 2.45, 2.2 and 2.25. A bond to O is broken or made if it passes that by 0.15 Å on both sides. Coordinates are in Å from the O, the vacant site, the H or the middle of two H.", "film's_making": "The film is modelled by 7 cubic, periodic and stoichiometric cells of 153 atoms, with no surface and no hydrogen of their own. A learned potential cooled each from a melt, at 30 K/ps from 1,900 to 700 K, at no pressure. Most compositions were cooled more slowly, but those like this one then tend to crystallise. 3 more of this film's cells were dropped for beginning to crystallise. r²SCAN relaxed the cells to zero pressure, though a cube keeps a shear stress of about 1 GPa, and aged them: it put a vacancy (neutral, and +2) or a proton at each O, or a hydride beside each metal atom, relaxed, undid that and relaxed again, and kept any form that was over 0.04 eV lower with no O–O or metal–metal bond. A wider search can still find lower ones. A sputtered or ALD film isn't made so, and its structure may differ.", "known_errors": "At 34 sites r²SCAN's search was repeated with twice the effort and another seed. Of their 50 lowest barriers, 37 stayed within 0.05 eV. The rest moved by a median of 24%, and three several-fold, mostly as the defect began in another form. At the full cutoff and with opposite finite differences, 12 hops' r²SCAN prefactors moved by 0.08 of a decade (root mean square; 20%), but the harmonic approximation itself wasn't tested. Converged again in cells eight times as large, in r²SCAN at the lower cutoff, 61 barriers moved by 0.10 eV (root mean square; 12% of their mean), and most where the defect rearranges the film widely. Nine more had saddles whose filled level lay over r²SCAN's conduction edge or within 0.3 eV of it, and at least four of those ionised. Even with their electrons kept at the defect, the nine fell by 25% on average (17% in HSE06 at those structures), and two by over 75%. At the same structures, 31 r²SCAN barriers differed in VASP by 0.05 eV (root mean square; 6%). Against the RPA at the same structures, 36 barriers of defects with H were on average 12% lower in r²SCAN, and 7 to 8% in HSE06 and DD-PBE0, while HISS's scattered by 12%. For 24 of bare vacancies, the root mean square difference was 5% in HSE06 and DD-PBE0, 10% in r²SCAN and 14% in HISS. ", "lab_check": "We found no measured barrier or rate that is known to be this defect's, so these values are unchecked. Models of films' anneals and transistors' drift that were built on like calculations have missed their tests against measurements.", "cell": {"atoms": "In18 Zn54 O81", "side_Å": 12.4, "film's_density_g/cm³": 6.03}, "site": "cell 5, site 138 (In3Zn), an O that was chosen at random, apart from its cell's others", "charges": [{"charge": "+2", "start": {"vacant_O_site_in_the_perfect_film": {"its_metals_(and_how_many_O_each_has)": "In at 2.08 Å (5 O), In at 2.11 Å (5 O), Zn at 2.15 Å (4 O), In at 2.35 Å (6 O)", "Bader_charge_e": -1.25, "electron's_potential_energy_over_the_mean_at_O_eV": -0.06}}, "search": "15 relaxations at neighbouring places, 40 NEBs and 36 saddles", "hops": [{"hop": "the vacancy moves", "saddles_on_the_way": 3, "at_the_highest": "a rearrangement on the way", "film's_change": {"furthest_move": "O by 2.72 Å", "move_over_0.5_Å": "6 O and 2 Zn", "bonds_broken": "1 In–O and 7 Zn–O", "bonds_made": "2 In–O and 5 Zn–O"}, "saddle": {"its_unstable_mode_moves_most": "O", "moving_O's_metals": "Zn at 1.79 Å (3 O), Zn at 2.01 Å (4 O), Zn at 2.04 Å (4 O), Zn at 2.46 Å (5 O)", "atoms_within_3.5_Å_of_the_moving_O_xyz": "O 0.00 0.00 0.00; Zn -0.06 1.64 -0.73; Zn -1.88 -0.41 0.58; Zn 1.75 -0.91 -0.53; Zn 1.47 0.79 1.81; O 2.00 -1.06 1.43; O 0.93 -2.37 -1.52; O -1.86 -2.39 0.53; Zn -0.54 -1.72 -2.52; O -1.97 0.22 2.48; O 0.70 2.58 1.88; Zn -0.39 -3.27 -0.29; O 0.99 2.29 -2.21; O -3.30 0.48 -0.76; O -0.77 3.35 -0.58", "imaginary_wavenumber_cm⁻¹": 62}, "end": {"metals_about_the_emptied_site": "InZn3"}, "end_over_the_start_eV": {"r²SCAN": 0.15, "HSE06": 0.12, "DD-PBE0": 0.12, "HISS": 0.01, "HSE06, relaxed": 0.12}, "barrier_eV": {"r²SCAN": 0.65, "HSE06": 0.69, "DD-PBE0": 0.7, "HISS": 0.79, "HSE06, relaxed": 0.69}, "barrier's_range_across_methods": {"eV": 0.14, "percent_of_their_mean": 19}, "zero-point_change_eV": -0.04, "other_saddles_that_slow_it": [{"over_r²SCAN's_highest_eV": {"r²SCAN": -0.01, "HSE06": -0.08, "DD-PBE0": -0.09, "HISS": -0.24}, "imaginary_wavenumber_cm⁻¹": 68, "zero-point_change_eV": 0.04, "prefactor_THz": {"100 °C": 0.73, "250 °C": 0.93, "400 °C": 1.0}}], "rates": {"100 °C": {"prefactor_THz": 190.0, "log10_of_the_rate_per_second": {"r²SCAN": 3.2, "HSE06": 3.6, "DD-PBE0": 3.6, "HISS": 3.5, "HSE06, relaxed": 3.6}, "range_in_decades": 0.5}, "250 °C": {"prefactor_THz": 180.0, "log10_of_the_rate_per_second": {"r²SCAN": 5.8, "HSE06": 6.1, "DD-PBE0": 6.1, "HISS": 6.3, "HSE06, relaxed": 6.1}, "range_in_decades": 0.6}, "400 °C": {"prefactor_THz": 180.0, "log10_of_the_rate_per_second": {"r²SCAN": 7.2, "HSE06": 7.5, "DD-PBE0": 7.4, "HISS": 7.7, "HSE06, relaxed": 7.4}, "range_in_decades": 0.6}}, "notes": ["Its rates count the other saddle given too, while the barrier and the prefactor beside them are those of r²SCAN's highest alone. A height over it is from single points at both saddles, as the search left them, with spin tested only at a narrow gap. Relaxed HSE06 takes HSE06's."]}, {"hop": "the vacancy moves", "saddles_on_the_way": 2, "at_the_highest": "a rearrangement on the way", "film's_change": {"furthest_move": "O by 1.55 Å", "move_over_0.5_Å": "5 O and 1 Zn", "bonds_broken": "1 In–O and 5 Zn–O", "bonds_made": "2 In–O and 2 Zn–O"}, "saddle": {"its_unstable_mode_moves_most": "O", "moving_O's_metals": "In at 2.00 Å (4 O), In at 2.01 Å (5 O)", "atoms_within_3.5_Å_of_the_moving_O_xyz": "O 0.00 0.00 0.00; In -1.50 -1.26 0.36; In 1.66 -1.03 -0.47; O -2.81 0.47 0.14; Zn -0.33 0.07 -2.91; Zn -2.02 1.99 -0.81; In 0.19 0.77 2.88; O -0.88 2.21 1.87; O 0.96 -1.35 -2.55; O 3.02 0.30 0.47; O 1.28 -1.05 2.93; O 0.74 -3.30 0.06; O -1.82 -2.64 -1.15", "imaginary_wavenumber_cm⁻¹": 117}, "end": {"metals_about_the_emptied_site": "In2Zn2"}, "end_over_the_start_eV": {"r²SCAN": 0.62, "HSE06": 0.61, "DD-PBE0": 0.62, "HISS": 0.64}, "barrier_eV": {"r²SCAN": 0.79, "HSE06": 0.8, "DD-PBE0": 0.8, "HISS": 0.9, "HSE06, relaxed": 0.81}, "barrier's_range_across_methods": {"eV": 0.11, "percent_of_their_mean": 13}, "zero-point_change_eV": -0.02, "rates": {"100 °C": {"prefactor_THz": 20.0, "log10_of_the_rate_per_second": {"r²SCAN": 2.7, "HSE06": 2.6, "DD-PBE0": 2.5, "HISS": 1.2, "HSE06, relaxed": 2.4}, "range_in_decades": 1.5}, "250 °C": {"prefactor_THz": 20.0, "log10_of_the_rate_per_second": {"r²SCAN": 5.7, "HSE06": 5.6, "DD-PBE0": 5.6, "HISS": 4.7, "HSE06, relaxed": 5.5}, "range_in_decades": 1.0}, "400 °C": {"prefactor_THz": 20.0, "log10_of_the_rate_per_second": {"r²SCAN": 7.4, "HSE06": 7.3, "DD-PBE0": 7.3, "HISS": 6.6, "HSE06, relaxed": 7.2}, "range_in_decades": 0.8}}, "notes": ["At the end, relaxing in HSE06 led to another structure, with a move of 0.8 Å, so that has no value."]}, {"hop": "the vacancy moves", "saddles_on_the_way": 3, "film's_change": {"furthest_move": "O by 3.01 Å", "move_over_0.5_Å": "9 O, 1 Zn and 2 In", "bonds_broken": "2 In–O and 8 Zn–O", "bonds_made": "3 In–O and 6 Zn–O"}, "saddle": {"its_unstable_mode_moves_most": "O", "moving_O's_metals": "Zn at 2.00 Å (4 O), In at 2.05 Å (4 O), In at 2.36 Å (6 O)", "atoms_within_3.5_Å_of_the_moving_O_xyz": "O 0.00 0.00 0.00; Zn 0.09 -1.68 1.09; In 0.67 -0.08 -1.93; In -0.86 2.01 0.87; Zn -2.31 -0.94 -0.14; O -1.07 -2.51 -0.31; O 1.09 2.02 1.53; O -2.53 0.69 1.04; O -0.65 -1.25 2.89; In 1.98 2.56 -0.28; O 1.49 1.86 -2.36; O -0.90 -0.29 -3.22; O 2.44 -1.15 -2.03; In 3.35 -0.88 -0.04; Zn 1.91 0.70 2.82", "imaginary_wavenumber_cm⁻¹": 67}, "end": {"metals_about_the_emptied_site": "In2Zn2"}, "end_over_the_start_eV": {"r²SCAN": 0.43, "HSE06": 0.31, "DD-PBE0": 0.32, "HISS": 0.23, "HSE06, relaxed": 0.32}, "barrier_eV": {"r²SCAN": 1.06, "HSE06": 0.98, "DD-PBE0": 0.99, "HISS": 0.97, "HSE06, relaxed": 0.99}, "barrier's_range_across_methods": {"eV": 0.09, "percent_of_their_mean": 9}, "zero-point_change_eV": 0.02, "rates": {"100 °C": {"prefactor_THz": 2.6, "log10_of_the_rate_per_second": {"r²SCAN": -1.9, "HSE06": -0.9, "DD-PBE0": -1.0, "HISS": -0.7, "HSE06, relaxed": -1.0}, "range_in_decades": 1.2}, "250 °C": {"prefactor_THz": 3.1, "log10_of_the_rate_per_second": {"r²SCAN": 2.3, "HSE06": 3.0, "DD-PBE0": 2.9, "HISS": 3.1, "HSE06, relaxed": 3.0}, "range_in_decades": 0.8}, "400 °C": {"prefactor_THz": 3.3, "log10_of_the_rate_per_second": {"r²SCAN": 4.6, "HSE06": 5.2, "DD-PBE0": 5.1, "HISS": 5.2, "HSE06, relaxed": 5.1}, "range_in_decades": 0.7}}}]}, {"charge": "0", "start": {"vacant_O_site_in_the_perfect_film": {"its_metals_(and_how_many_O_each_has)": "In at 2.08 Å (5 O), In at 2.11 Å (5 O), Zn at 2.15 Å (4 O), In at 2.35 Å (6 O)", "Bader_charge_e": -1.25, "electron's_potential_energy_over_the_mean_at_O_eV": -0.06}, "trapped_electrons": {"of_the_highest_filled_level": "In with 3 O has 20% (and gains 0.67 e), In with 4 O has 9% (and gains 0.31 e)", "closest_of_those_metals": "In–In at 2.86 Å, against 3.06 in the perfect film"}}, "search": "16 relaxations at neighbouring places, 14 NEBs and 18 saddles", "ionising": "It can give electrons to the conduction band. In r²SCAN the lowest such way found has its top 0.17 eV over the start. That is only an upper bound, and has no rate, since the band lies well over its true edge at this k-point.", "hops": "None with a converged saddle and its electrons trapped all the way was found within about 3.5 eV, which doesn't show that there is none."}], "note_on_the_runs": "A run of rough relaxations has up to four, with the time of all and the steps of the longest.", "run_times": ["rough r²SCAN relaxations of a search, in our DFT code, 8 runs (152 atoms): 216 to 345 s each on 8 vCPUs (AMD EPYC).", "rough r²SCAN bands, with their saddles and descents, in our DFT code, 54 runs (152 atoms): 117 to 1,594 s each on 8 vCPUs (AMD EPYC).", "r²SCAN saddle search and single point, in our DFT code, 4 runs (152 atoms): 222 to 528 s each on 8 vCPUs (AMD EPYC).", "single points in HSE06, DD-PBE0, HISS, with the search for lower states, in our DFT code, 6 runs (152 atoms): 32 to 36 s each on one H200.", "HSE06 saddle search and single point, in our DFT code, 3 runs (152 atoms): 23 s each on one H200.", "r²SCAN relaxation and single point, in our DFT code, 3 runs (152 atoms): 226 to 249 s each on 8 vCPUs (AMD EPYC).", "HSE06 relaxation and single point, in our DFT code, 3 runs (152 atoms): 17 to 19 s each on one H200.", "the whole cell's rough r²SCAN force constants, by finite differences, in our DFT code, 4 runs (152 atoms): 122 to 158 s each on one H200.", "the whole cell's rough r²SCAN force constants, by finite differences, in our DFT code, 2 runs (152 atoms): 136 to 146 s each on one H100.", "single points in r²SCAN, HSE06, DD-PBE0, HISS, with the search for lower states, in our DFT code, 3 runs (152 atoms): 36 to 43 s each on one H100."]}